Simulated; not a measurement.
{"subject": "Diffusion of the Ru vacancy along the coincidence interface of RuAl(110) with Ti-terminated TiN(111)", "series": ["Vacancies, alone or with a guest, diffusing along the coincidence interface of RuAl(110) with Ti-terminated TiN(111), in which the moving element changes", "Diffusion of the Ru vacancy along interfaces of RuAl (CsCl type), in which the liner or cap changes"], "method": "Plane-wave PAW r²SCAN, at a cutoff of 510 eV, with no spin–orbit coupling, zero-point energy, tunnelling or entropy. The periodic cell has 303 sites and one defect, 8.9 Å from its images. Its size is fixed, as are the atoms at its second interface, 12.9 Å away through the RuAl and 9.5 Å on the other side. The perfect crystal's cell has 128 sites, and meshes that are about as dense. A learned potential proposed the defect's forms and the hops between them, some of several atoms at once, from 4.5 Å into the RuAl, where heights are negative, to 1.0 Å beyond the interface. An optimiser of ours then relaxed on r²SCAN's forces the forms that might be lowest, and the forms and saddles of the lowest routes, aiming at 0.03 eV/Å, on 3 k-points and with a Gaussian smearing of 0.25 eV. Those runs had no spin. Hops in which atoms pass from site to site in a ring round the cell, or that take an antisite about half its width from the rest of the defect, were left out. Each relaxed hop was traced from end to end, in steps that move no atom by more than about 1 Å, so a short one may have no points but its ends and its top. No frequencies were calculated. Each energy is a single point on 17 k-points, with a search for lower electronic states, extrapolated from a smearing of 0.15 eV. There the program solves a few k-points and interpolates to the rest, and the search's trials take a coarser mesh. The other methods are such single points on r²SCAN's deciding structures, on 17 k-points, scaled to their own volume of RuAl: PBEsol (480 eV, lengths × 0.9975) and RPBE (480 eV, lengths × 1.0131). Lengths, charges and moments are r²SCAN's. A route is a chain of hops that carries the defect on without end, at least partly along the named direction, and its migration barrier is its highest point over that defect's lowest form. Either element could hop into the vacancy, making antisites near it (up to three in the search's starts), so the defect is any such group that lacks one Ru atom, and it travels whole. Routes that need a second vacancy are left out. The clean interface has the crystal's composition, and a strongly bound defect may mean that a real one doesn't. Each migration barrier counts from the lowest state in its own cell, so where the interface binds the mover it can have a higher one than the crystal and still carry more.", "known_errors": "In random cases without a gap, a second search, twice as hard and on another potential, changed the easiest direction's value by 0.03 eV on average (2% of the mean value), and by over 0.1 eV in 4 of 32, and the other direction's by 0.02 eV on average (1% of the mean value), and by over 0.1 eV in 3 of 32. In tests, mostly of metals' grain boundaries, a new search in a cell of about twice the area changed the easiest direction's value by 0.15 eV on average (8% of the mean value), and by over 0.1 eV in 7 of 12, and the other direction's by 0.13 eV on average (6% of the mean value), and by over 0.1 eV in 3 of 11. One ordered boundary or interface at 0 K isn't a real one, which is more disordered and has many routes. ", "lab_check": "This sort missed its lab check, of activation energies along wires' interfaces. Differences between liners or caps were off by 0.39 eV, or 128% of their measured size. Real liners and caps are often amorphous, and ours are crystals.", "clean_interface": {"method": "r²SCAN", "surface_cells_of_wire_and_partner": [13, 21], "angle_between_their_shortest_lattice_vectors_deg": 11.3, "wire_strain_percent": 0, "partner_principal_strains_percent": [1.7, -1.2], "wire_thickness_A": 12.9, "partner_thickness_A": 9.5, "wire_atoms_in_a_full_layer": 26, "wire_atoms_added_at_the_interface": 0, "wires_outer_layers": [{"atoms": 26, "spacing_from_the_partners_first_layer_A": 2.29}], "pairs_across_the_interface": {"Al-N": {"shortest_A": 3.57}, "Al-Ti": {"shortest_A": 2.63, "within_3.37_A": {"pairs_per_nm2": 20.8, "mean_A": 2.97}}, "Ru-N": {"shortest_A": 3.34}, "Ru-Ti": {"shortest_A": 2.37, "within_3.67_A": {"pairs_per_nm2": 28.1, "mean_A": 2.94}}}, "work_of_separation_J_m2": 4.7, "work_of_parting_one_layer_within_the_wire_J_m2": 4.18, "found_by": "learned potentials' searches over translations and the number of the wire's formula units, with the lowest forms relaxed in r²SCAN. The orientation and termination were chosen, and the interface was kept sharp."}, "in_the_perfect_crystal": [{"defect": "the Ru vacancy", "searched": {"PET-MAD": {"starts": 131, "forms": 74, "paths": 24}, "r²SCAN": {"forms": 8, "paths": 1}}, "forms": [{"form": "A", "emptiest_Ru_site_before_it_was_emptied": {"neighbours_A": {"Al": [2.58, 2.58, 2.58, 2.58, 2.58, 2.58, 2.58, 2.58], "Ru": [2.98, 2.98, 2.98, 2.98, 2.98, 2.98]}, "next_atom_beyond_those_A": 4.22, "Voronoi_volume_A3": 13.3}, "nearest_atom_to_that_site_now_A": 2.6, "over_the_lowest_form_eV": {"r²SCAN": 0.0}}, {"form": "B", "antisites": ["Al on Ru, 4.2 Å from the empty site", "Ru on Al, 2.6 Å from the empty site"], "element_of_the_empty_site": "Ru", "emptiest_Ru_site_before_it_was_emptied": {"neighbours_A": {"Al": [2.58, 2.58, 2.58, 2.58, 2.58, 2.58, 2.58, 2.58], "Ru": [2.98, 2.98, 2.98, 2.98, 2.98, 2.98]}, "next_atom_beyond_those_A": 4.22, "Voronoi_volume_A3": 13.3}, "nearest_atom_to_that_site_now_A": 2.35, "over_the_lowest_form_eV": {"r²SCAN": 1.75}}, {"form": "C", "antisites": ["Al on Ru, 3.0 Å from the empty site", "Ru on Al, 4.9 Å from the empty site"], "element_of_the_empty_site": "Ru", "emptiest_Ru_site_before_it_was_emptied": {"neighbours_A": {"Al": [2.58, 2.58, 2.58, 2.58, 2.58, 2.58, 2.58, 2.58], "Ru": [2.98, 2.98, 2.98, 2.98, 2.98, 2.98]}, "next_atom_beyond_those_A": 4.22, "Voronoi_volume_A3": 13.3}, "nearest_atom_to_that_site_now_A": 2.6, "over_the_lowest_form_eV": {"r²SCAN": 1.79}}, {"form": "D", "antisites": ["Al on Ru, 3.0 Å from the empty site", "Ru on Al, 2.6 Å from the empty site"], "element_of_the_empty_site": "Ru", "emptiest_Ru_site_before_it_was_emptied": {"neighbours_A": {"Al": [2.58, 2.58, 2.58, 2.58, 2.58, 2.58, 2.58, 2.58], "Ru": [2.98, 2.98, 2.98, 2.98, 2.98, 2.98]}, "next_atom_beyond_those_A": 4.22, "Voronoi_volume_A3": 13.3}, "nearest_atom_to_that_site_now_A": 2.43, "over_the_lowest_form_eV": {"r²SCAN": 1.82}}, {"form": "E", "antisites": ["Al on Ru, 3.0 Å from the empty site", "Ru on Al, 2.6 Å from the empty site"], "element_of_the_empty_site": "Ru", "emptiest_Ru_site_before_it_was_emptied": {"neighbours_A": {"Al": [2.58, 2.58, 2.58, 2.58, 2.58, 2.58, 2.58, 2.58], "Ru": [2.98, 2.98, 2.98, 2.98, 2.98, 2.98]}, "next_atom_beyond_those_A": 4.22, "Voronoi_volume_A3": 13.3}, "nearest_atom_to_that_site_now_A": 2.35, "over_the_lowest_form_eV": {"r²SCAN": 1.85}}, {"form": "F", "antisites": ["Al on Ru, 5.2 Å from the empty site", "Ru on Al, 4.9 Å from the empty site"], "element_of_the_empty_site": "Ru", "emptiest_Ru_site_before_it_was_emptied": {"neighbours_A": {"Al": [2.58, 2.58, 2.58, 2.58, 2.58, 2.58, 2.58, 2.58], "Ru": [2.98, 2.98, 2.98, 2.98, 2.98, 2.98]}, "next_atom_beyond_those_A": 4.22, "Voronoi_volume_A3": 13.3}, "nearest_atom_to_that_site_now_A": 2.41, "over_the_lowest_form_eV": {"r²SCAN": 1.91}}, {"form": "G", "antisites": ["Al on Ru, 5.2 Å from the empty site", "Ru on Al, 2.6 Å from the empty site"], "element_of_the_empty_site": "Ru", "emptiest_Ru_site_before_it_was_emptied": {"neighbours_A": {"Al": [2.58, 2.58, 2.58, 2.58, 2.58, 2.58, 2.58, 2.58], "Ru": [2.98, 2.98, 2.98, 2.98, 2.98, 2.98]}, "next_atom_beyond_those_A": 4.22, "Voronoi_volume_A3": 13.3}, "nearest_atom_to_that_site_now_A": 2.3, "over_the_lowest_form_eV": {"r²SCAN": 1.95}}, {"form": "H", "antisites": ["Al on Ru, 5.2 Å from the empty site", "Ru on Al, 2.6 Å from the empty site"], "element_of_the_empty_site": "Ru", "emptiest_Ru_site_before_it_was_emptied": {"neighbours_A": {"Al": [2.58, 2.58, 2.58, 2.58, 2.58, 2.58, 2.58, 2.58], "Ru": [2.98, 2.98, 2.98, 2.98, 2.98, 2.98]}, "next_atom_beyond_those_A": 4.22, "Voronoi_volume_A3": 13.3}, "nearest_atom_to_that_site_now_A": 2.32, "over_the_lowest_form_eV": {"r²SCAN": 2.03}}], "main_hops": [{"hop": 1, "between_forms": ["A", "A"], "atoms_that_move_A": [["Ru", 2.97]], "Ru_at_the_top": {"neighbours_A": {"Al": [2.38, 2.38, 2.38, 2.38]}, "next_atom_beyond_those_A": 3.29, "Voronoi_volume_A3": 17.7, "Bader_charge_e": -1.57}, "top_over_its_two_ends_eV": {"r²SCAN": [2.11, 2.11]}, "top_over_the_lowest_form_eV": {"r²SCAN": 2.11}}], "lowest_route_in_any_direction": {"hops_in_a_repeat": 1, "repeat_A": 2.98, "highest_hop": 1, "migration_barrier_eV": {"r²SCAN": 2.11, "PBEsol": 2.19, "RPBE": 1.96}}}], "at_the_interface": [{"defect": "the Ru vacancy", "searched": {"PET-MAD": {"starts": 809, "forms": 277, "paths": 960}, "r²SCAN": {"forms": 19, "paths": 20, "further_tops_looked_at": 1}}, "forms": [{"form": "A", "emptiest_Ru_site_before_it_was_emptied": {"height_A": -3.42, "neighbours_A": {"Al": [2.44, 2.48, 2.54, 2.57, 2.58, 2.59, 2.6, 2.6], "Ru": [2.89, 2.94, 2.97, 2.98, 3.09, 3.16]}, "next_atom_beyond_those_A": 4.13, "Voronoi_volume_A3": 12.9}, "nearest_atom_to_that_site_now_A": 2.32, "over_the_lowest_form_eV": {"r²SCAN": 0.0}}, {"form": "B", "emptiest_Ru_site_before_it_was_emptied": {"height_A": -3.43, "neighbours_A": {"Al": [2.43, 2.49, 2.55, 2.58, 2.58, 2.59, 2.59, 2.6], "Ru": [2.91, 2.94, 2.95, 2.98, 3.13, 3.13]}, "next_atom_beyond_those_A": 4.13, "Voronoi_volume_A3": 12.9}, "nearest_atom_to_that_site_now_A": 2.28, "over_the_lowest_form_eV": {"r²SCAN": 0.07}}, {"form": "C", "emptiest_Ru_site_before_it_was_emptied": {"height_A": -1.14, "neighbours_A": {"Ti": [2.37], "Al": [2.5, 2.54, 2.6, 2.6, 2.67, 2.73], "Ru": [2.85, 2.99, 3.03]}, "next_atom_beyond_those_A": 3.13, "Voronoi_volume_A3": 14.3}, "nearest_atom_to_that_site_now_A": 2.25, "over_the_lowest_form_eV": {"r²SCAN": 0.14}}, {"form": "D", "emptiest_Ru_site_before_it_was_emptied": {"height_A": -3.27, "neighbours_A": {"Al": [2.49, 2.57, 2.57, 2.58, 2.58, 2.59, 2.59, 2.6], "Ru": [2.92, 2.96, 3.0, 3.01, 3.03, 3.16]}, "next_atom_beyond_those_A": 4.17, "Voronoi_volume_A3": 13.2}, "nearest_atom_to_that_site_now_A": 2.44, "over_the_lowest_form_eV": {"r²SCAN": 0.15}}, {"form": "E", "emptiest_Ru_site_before_it_was_emptied": {"height_A": -3.24, "neighbours_A": {"Al": [2.48, 2.58, 2.58, 2.58, 2.59, 2.59, 2.6, 2.6], "Ru": [2.93, 2.97, 3.0, 3.01, 3.04, 3.14]}, "next_atom_beyond_those_A": 4.18, "Voronoi_volume_A3": 13.3}, "nearest_atom_to_that_site_now_A": 2.4, "over_the_lowest_form_eV": {"r²SCAN": 0.18}}, {"form": "F", "emptiest_Ru_site_before_it_was_emptied": {"height_A": -3.32, "neighbours_A": {"Al": [2.48, 2.53, 2.55, 2.55, 2.59, 2.59, 2.6, 2.61], "Ru": [2.95, 2.95, 2.96, 3.01, 3.03, 3.18]}, "next_atom_beyond_those_A": 4.14, "Voronoi_volume_A3": 13.1}, "nearest_atom_to_that_site_now_A": 2.39, "over_the_lowest_form_eV": {"r²SCAN": 0.19}}, {"form": "G", "emptiest_Ru_site_before_it_was_emptied": {"height_A": -3.29, "neighbours_A": {"Al": [2.49, 2.55, 2.55, 2.56, 2.59, 2.6, 2.61, 2.61], "Ru": [2.94, 2.95, 2.97, 3.02, 3.03, 3.21]}, "next_atom_beyond_those_A": 4.16, "Voronoi_volume_A3": 13.2}, "nearest_atom_to_that_site_now_A": 2.42, "over_the_lowest_form_eV": {"r²SCAN": 0.2}}, {"form": "H", "emptiest_Ru_site_before_it_was_emptied": {"height_A": -3.29, "neighbours_A": {"Al": [2.47, 2.55, 2.56, 2.57, 2.59, 2.6, 2.6, 2.62], "Ru": [2.92, 2.97, 2.99, 3.0, 3.09, 3.13]}, "next_atom_beyond_those_A": 4.16, "Voronoi_volume_A3": 13.2}, "nearest_atom_to_that_site_now_A": 2.34, "over_the_lowest_form_eV": {"r²SCAN": 0.21}}, {"form": "I", "emptiest_Ru_site_before_it_was_emptied": {"height_A": -3.25, "neighbours_A": {"Al": [2.52, 2.54, 2.56, 2.58, 2.58, 2.59, 2.61, 2.61], "Ru": [2.94, 2.98, 2.99, 3.03, 3.03, 3.16]}, "next_atom_beyond_those_A": 4.19, "Voronoi_volume_A3": 13.3}, "nearest_atom_to_that_site_now_A": 2.49, "over_the_lowest_form_eV": {"r²SCAN": 0.22}}, {"form": "J", "emptiest_Ru_site_before_it_was_emptied": {"height_A": -3.33, "neighbours_A": {"Al": [2.47, 2.52, 2.57, 2.57, 2.58, 2.6, 2.6, 2.61], "Ru": [2.92, 2.95, 2.98, 2.99, 3.1, 3.17]}, "next_atom_beyond_those_A": 4.15, "Voronoi_volume_A3": 13.2}, "nearest_atom_to_that_site_now_A": 2.35, "over_the_lowest_form_eV": {"r²SCAN": 0.24}}, {"form": "K", "emptiest_Ru_site_before_it_was_emptied": {"height_A": -3.33, "neighbours_A": {"Al": [2.47, 2.48, 2.54, 2.54, 2.59, 2.6, 2.61, 2.61], "Ru": [2.95, 2.95, 2.98, 2.99, 3.18, 3.18]}, "next_atom_beyond_those_A": 4.09, "Voronoi_volume_A3": 13.1}, "nearest_atom_to_that_site_now_A": 2.39, "over_the_lowest_form_eV": {"r²SCAN": 0.32}}, {"form": "L", "emptiest_Ru_site_before_it_was_emptied": {"height_A": -1.11, "neighbours_A": {"Ti": [2.37], "Al": [2.52, 2.54, 2.6, 2.6, 2.65, 2.75], "Ru": [2.87, 3.02, 3.03]}, "next_atom_beyond_those_A": 3.15, "Voronoi_volume_A3": 14.3}, "nearest_atom_to_that_site_now_A": 2.29, "over_the_lowest_form_eV": {"r²SCAN": 0.36}}, {"form": "M", "emptiest_Ru_site_before_it_was_emptied": {"height_A": -1.02, "neighbours_A": {"Ti": [2.4], "Al": [2.5, 2.56, 2.61, 2.65, 2.65, 2.74]}, "next_atom_beyond_those_A": 3.02, "Voronoi_volume_A3": 14.4}, "nearest_atom_to_that_site_now_A": 2.32, "over_the_lowest_form_eV": {"r²SCAN": 0.5}}, {"form": "N", "emptiest_Ru_site_before_it_was_emptied": {"height_A": -0.93, "neighbours_A": {"Ti": [2.5, 2.69], "Al": [2.52, 2.56, 2.64, 2.72, 2.72, 2.73]}, "next_atom_beyond_those_A": 3.07, "Voronoi_volume_A3": 14.6}, "nearest_atom_to_that_site_now_A": 2.38, "over_the_lowest_form_eV": {"r²SCAN": 0.57}}, {"form": "O", "emptiest_Ru_site_before_it_was_emptied": {"height_A": -0.94, "neighbours_A": {"Ti": [2.48, 2.69], "Al": [2.54, 2.56, 2.65, 2.7, 2.72, 2.75]}, "next_atom_beyond_those_A": 3.07, "Voronoi_volume_A3": 14.6}, "nearest_atom_to_that_site_now_A": 2.45, "over_the_lowest_form_eV": {"r²SCAN": 0.69}}], "main_hops": [{"hop": 1, "between_forms": ["A", "G"], "atoms_that_move_A": [["Ru", 2.99], ["Ru", 2.83]], "Ru_at_the_top": {"height_A": -4.41, "neighbours_A": {"Al": [2.37, 2.37, 2.38, 2.39]}, "next_atom_beyond_those_A": 3.2, "Voronoi_volume_A3": 17.5, "Bader_charge_e": -1.58}, "top_over_its_two_ends_eV": {"r²SCAN": [2.19, 1.99]}, "top_over_the_lowest_form_eV": {"r²SCAN": 2.19}}, {"hop": 2, "between_forms": ["B", "F"], "atoms_that_move_A": [["Ru", 2.96], ["Ru", 2.84]], "Ru_at_the_top": {"height_A": -4.43, "neighbours_A": {"Al": [2.37, 2.37, 2.38, 2.39]}, "next_atom_beyond_those_A": 3.22, "Voronoi_volume_A3": 17.5, "Bader_charge_e": -1.58}, "top_over_its_two_ends_eV": {"r²SCAN": [2.18, 2.06]}, "top_over_the_lowest_form_eV": {"r²SCAN": 2.24}}, {"hop": 3, "between_forms": ["A", "K"], "atoms_that_move_A": [["Ru", 2.96], ["Ru", 2.94]], "Ru_at_the_top": {"height_A": -4.43, "neighbours_A": {"Al": [2.36, 2.36, 2.41, 2.41]}, "next_atom_beyond_those_A": 3.18, "Voronoi_volume_A3": 17.5, "Bader_charge_e": -1.59}, "top_over_its_two_ends_eV": {"r²SCAN": [2.25, 1.93]}, "top_over_the_lowest_form_eV": {"r²SCAN": 2.25}}, {"hop": 4, "between_forms": ["K", "B"], "atoms_that_move_A": [["Ru", 3.0], ["Ru", 2.95]], "Ru_at_the_top": {"height_A": -4.44, "neighbours_A": {"Al": [2.36, 2.36, 2.4, 2.4]}, "next_atom_beyond_those_A": 3.19, "Voronoi_volume_A3": 17.4, "Bader_charge_e": -1.6}, "top_over_its_two_ends_eV": {"r²SCAN": [2.0, 2.25]}, "top_over_the_lowest_form_eV": {"r²SCAN": 2.32}}, {"hop": 5, "between_forms": ["N", "O"], "atoms_that_move_A": [["Ru", 3.24]], "Ru_at_the_top": {"height_A": -0.91, "neighbours_A": {"Al": [2.33, 2.35, 2.51], "Ti": [2.54, 2.54]}, "next_atom_beyond_those_A": 3.28, "Voronoi_volume_A3": 17.6}, "top_over_its_two_ends_eV": {"r²SCAN": [1.85, 1.73]}, "top_over_the_lowest_form_eV": {"r²SCAN": 2.41}}, {"hop": 6, "between_forms": ["M", "N"], "atoms_that_move_A": [["Ru", 3.27]], "Ru_at_the_top": {"height_A": -0.98, "neighbours_A": {"Al": [2.32, 2.35, 2.48], "Ti": [2.42]}, "next_atom_beyond_those_A": 2.86, "Voronoi_volume_A3": 17.3, "Bader_charge_e": -2.29}, "top_over_its_two_ends_eV": {"r²SCAN": [1.97, 1.9]}, "top_over_the_lowest_form_eV": {"r²SCAN": 2.47}}, {"hop": 7, "between_forms": ["G", "L"], "atoms_that_move_A": [["Ru", 3.01]], "Ru_at_the_top": {"height_A": -2.38, "neighbours_A": {"Al": [2.37, 2.37, 2.39, 2.43]}, "next_atom_beyond_those_A": 3.11, "Voronoi_volume_A3": 17.5}, "top_over_its_two_ends_eV": {"r²SCAN": [2.28, 2.12]}, "top_over_the_lowest_form_eV": {"r²SCAN": 2.48}}], "lowest_route_along_[001]": {"hops_in_a_repeat": 11, "repeat_A": {"[001]": 14.91, "[1-10]": 12.66}, "highest_hop": 7, "migration_barrier_eV": {"r²SCAN": 2.48, "PBEsol": 2.47, "RPBE": 2.25}}, "lowest_route_along_[1-10]": {"hops_in_a_repeat": 13, "repeat_A": {"[001]": 0.0, "[1-10]": 54.84}, "highest_hop": 4, "migration_barrier_eV": {"r²SCAN": 2.32, "PBEsol": 2.42, "RPBE": 2.17}}}], "result": {"in the perfect crystal": {"migration_barrier_eV": {"r²SCAN": 2.11, "PBEsol": 2.19, "RPBE": 1.96}}, "along [001]": {"migration_barrier_eV": {"r²SCAN": 2.48, "PBEsol": 2.47, "RPBE": 2.25}}, "along [1-10]": {"migration_barrier_eV": {"r²SCAN": 2.32, "PBEsol": 2.42, "RPBE": 2.17}}, "segregation_energy_eV_negative_if_bound": {"r²SCAN": -0.32, "PBEsol": -0.38, "RPBE": -0.32}, "easiest_top_over_the_lowest_state_in_the_perfect_crystal_eV": {"r²SCAN": 2.0, "PBEsol": 2.05, "RPBE": 1.85}, "easiest_direction_less_the_perfect_crystal_eV": {"r²SCAN": 0.21, "PBEsol": 0.23, "RPBE": 0.21}, "agreement": "The methods agree on the sign. In r²SCAN, PBEsol and RPBE the migration barrier is higher along the interface. They span 0.02 eV, or 9% of the largest.", "with_the_segregation_energy_counted": {"about": "That difference plus the segregation energy is the change in the activation energy of the flux that this defect carries, while it's dilute and in equilibrium with the perfect crystal. A strongly bound one soon fills its sites, and then gains less. Another defect may carry more.", "easiest_direction_less_the_perfect_crystal_eV": {"r²SCAN": -0.11, "PBEsol": -0.15, "RPBE": -0.11}, "agreement": "The methods agree on the sign. In r²SCAN, PBEsol and RPBE that flux has a lower activation energy along the interface. They span 0.04 eV, or 27% of the largest."}, "log10_rates": {"about": "The common logarithm of (kT/h) exp(−E/kT), per second, with that migration barrier as E. The prefactor is assumed, and entropies and correlation are left out, so it may be off by a few powers of ten. It's for a defect that is already there.", "at_100_C": {"easiest direction": {"r²SCAN": -18.4, "PBEsol": -19.8, "RPBE": -16.4, "spread": 3.4}, "perfect crystal": {"r²SCAN": -15.6, "PBEsol": -16.7, "RPBE": -13.6, "spread": 3.1}}, "at_400_C": {"easiest direction": {"r²SCAN": -4.2, "PBEsol": -5.0, "RPBE": -3.1, "spread": 1.9}, "perfect crystal": {"r²SCAN": -2.7, "PBEsol": -3.2, "RPBE": -1.5, "spread": 1.7}}}}, "structures": {"of": "the Ru vacancy, at the interface, relaxed in r²SCAN", "cell_A": [[-2.9827, 8.4365, 0.0], [-17.8964, -4.2182, 0.0], [0.049, 0.2962, 22.4024]], "interface_at_z_A": 11.2, "symbols": "Al Al Al Al Al Al Al Al Al Al Al Al Al N N N N N N N N N N N N N N N N N N N N N Ti Ti Ti Ti Ti Ti Ti Ti Ti Ti Ti Ti Ti Ti Ti Ti Ti Ti Ti Ti Ti Ru Ru Ru Ru Ru Ru Ru Ru Ru Ru Ru Ru Ru Al Al Al Al Al Al Al Al Al Al Al Al Al Al Al Al Al Al Al Al Al Al Al Al Al Al Al Al Al Al Al Al Al Al Al Al Al Al Al Al Al Al Al Al Al Al Al Al Al Al Al Al Al Al Al Al Al Al Al Al Al Al Al Al Al Ti Ti Ti Ti Ti Ti Ti Ti Ti Ti Ti Ti Ti Ti Ti Ti Ti Ti Ti Ti Ti N N N N N N N N N N N N N N N N N N N N N Ti Ti Ti Ti Ti Ti Ti Ti Ti Ti Ti Ti Ti Ti Ti Ti Ti Ti Ti Ti Ti N N N N N N N N N N N N N N N N N N N N N Ti Ti Ti Ti Ti Ti Ti Ti Ti Ti Ti Ti Ti Ti Ti Ti Ti Ti Ti Ti Ti Ru Ru Ru Ru Ru Ru Ru Ru Ru Ru Ru Ru Ru Ru Ru Ru Ru Ru Ru Ru Ru Ru Ru Ru Ru Ru Ru Ru Ru Ru Ru Ru Ru Ru Ru Ru Ru Ru Ru Ru Ru Ru Ru Ru Ru Ru Ru Ru Ru Ru Ru Ru Ru Ru Ru Ru Ru Ru Ru Ru Ru Ru Ru Ru", "lowest_form_A": [[4.03, -1.59, 21.94], [6.95, -5.81, 21.9], [7.13, -1.67, 21.92], [10.02, -5.96, 21.93], [10.15, -1.69, 21.92], [10.09, 2.45, 22.09], [13.08, -1.67, 21.99], [12.99, 2.6, 22.22], [15.88, -1.57, 22.02], [15.89, 2.76, 22.1], [18.79, -1.5, 21.97], [0.96, -1.46, 21.97], [3.88, -5.7, 21.92], [9.23, -0.11, 18.36], [12.22, -0.7, 18.42], [15.25, -1.31, 18.45], [4.32, -1.76, 18.39], [7.28, -2.34, 18.38], [10.26, -2.91, 18.4], [13.26, -3.51, 18.44], [16.29, -4.15, 18.46], [17.26, 0.86, 18.39], [2.36, -3.97, 18.36], [5.34, -4.56, 18.34], [8.31, -5.13, 18.35], [11.27, -5.74, 18.42], [11.25, 2.1, 18.47], [14.26, 1.48, 18.45], [18.28, -1.94, 18.45], [3.39, -6.77, 18.4], [6.34, -7.37, 18.36], [6.27, 0.48, 18.34], [16.31, 3.66, 18.43], [1.38, -1.17, 18.41], [7.88, 1.0, 19.54], [10.84, 0.4, 19.61], [13.87, -0.18, 19.61], [3.0, -0.6, 19.55], [5.92, -1.18, 19.51], [8.88, -1.78, 19.5], [11.91, -2.39, 19.59], [14.98, -3.02, 19.61], [15.96, 1.95, 19.55], [18.94, 1.32, 19.56], [4.02, -3.47, 19.6], [6.99, -4.0, 19.59], [9.95, -4.54, 19.56], [12.9, -5.14, 19.56], [12.93, 2.61, 19.59], [16.93, -0.79, 19.58], [20.0, -1.41, 19.52], [5.09, -6.22, 19.53], [7.98, -6.8, 19.52], [18.03, -3.61, 19.62], [17.98, 4.23, 19.57], [2.46, -3.58, 21.7], [2.43, 0.59, 21.65], [5.5, -3.69, 21.69], [5.54, 0.42, 21.64], [8.54, -3.8, 21.67], [8.69, 0.41, 21.73], [11.52, -3.85, 21.67], [11.71, 0.44, 21.82], [14.39, -3.86, 21.79], [14.58, 0.6, 21.77], [17.24, -3.67, 21.85], [17.43, 0.62, 21.72], [20.23, -3.58, 21.75], [3.96, 0.22, 1.5], [6.97, -4.03, 1.5], [6.99, 0.16, 1.51], [9.97, -4.07, 1.52], [9.99, 0.14, 1.6], [12.92, -4.05, 1.6], [12.97, 0.18, 1.67], [15.86, -4.0, 1.68], [15.91, 0.23, 1.63], [18.83, -3.95, 1.62], [18.84, 0.26, 1.54], [3.92, -8.17, 1.54], [3.94, -3.97, 1.5], [6.95, -6.13, 3.64], [6.95, -1.92, 3.66], [9.94, -6.14, 3.68], [9.95, -1.92, 3.71], [9.92, 2.3, 3.79], [12.92, -1.91, 3.77], [12.92, 2.31, 3.84], [15.9, -1.9, 3.78], [15.91, 2.33, 3.81], [18.87, -1.89, 3.74], [0.98, -1.89, 3.72], [3.96, -6.12, 3.68], [3.96, -1.9, 3.67], [6.96, -4.02, 5.68], [6.94, 0.2, 5.77], [9.92, -4.01, 5.75], [9.91, 0.22, 5.82], [12.91, -4.0, 5.82], [12.9, 0.2, 5.86], [15.89, -4.01, 5.88], [15.91, 0.2, 5.86], [18.89, -4.03, 5.84], [18.89, 0.18, 5.8], [1.0, 0.19, 5.77], [3.95, -4.03, 5.69], [3.97, 0.18, 5.74], [6.88, -1.86, 7.85], [9.94, -6.12, 7.91], [9.88, -1.85, 7.9], [9.89, 2.35, 8.0], [12.87, -1.86, 8.01], [12.9, 2.33, 8.02], [15.9, -1.92, 8.02], [15.92, 2.27, 8.01], [18.93, -1.96, 7.98], [1.02, -1.97, 7.97], [4.02, -6.19, 7.89], [3.96, -1.92, 7.89], [6.97, -6.15, 7.81], [6.84, 0.26, 9.93], [9.78, -3.88, 9.74], [9.78, 0.29, 10.0], [12.86, -3.88, 9.98], [12.78, 0.25, 10.0], [15.95, -4.03, 10.02], [15.88, 0.18, 9.98], [19.03, -4.14, 10.0], [18.96, 0.06, 9.95], [1.14, 0.1, 9.95], [4.06, -4.16, 9.82], [4.02, 0.15, 9.89], [7.0, -3.99, 9.6], [12.93, 2.62, 12.33], [15.9, 2.09, 12.32], [18.88, 1.52, 12.35], [8.02, 1.02, 12.33], [11.04, 0.41, 12.42], [14.0, -0.19, 12.41], [16.93, -0.78, 12.36], [19.84, -1.39, 12.34], [2.99, -0.59, 12.34], [6.05, -1.19, 12.3], [9.08, -1.77, 12.3], [12.04, -2.37, 12.37], [14.93, -3.02, 12.4], [17.82, -3.6, 12.38], [17.82, 4.25, 12.4], [3.96, -3.32, 12.37], [6.99, -3.98, 12.29], [10.02, -4.66, 12.33], [12.96, -5.28, 12.36], [4.88, -6.2, 12.28], [7.95, -6.8, 12.28], [12.64, 0.96, 13.54], [15.6, 0.38, 13.53], [18.54, -0.21, 13.51], [7.7, -0.67, 13.49], [10.69, -1.26, 13.55], [13.65, -1.85, 13.58], [16.57, -2.45, 13.55], [19.51, -3.05, 13.51], [2.67, -2.24, 13.52], [5.67, -2.86, 13.46], [8.67, -3.47, 13.43], [11.64, -4.07, 13.49], [14.6, -4.68, 13.56], [14.58, 3.18, 13.57], [17.56, 2.59, 13.56], [3.62, -5.04, 13.48], [6.62, -5.67, 13.43], [9.65, -6.29, 13.46], [9.66, 1.53, 13.52], [1.64, 0.56, 13.46], [4.67, -0.06, 13.45], [11.3, 2.08, 14.73], [14.27, 1.49, 14.73], [17.24, 0.92, 14.72], [6.31, 0.49, 14.67], [9.31, -0.12, 14.72], [12.31, -0.72, 14.77], [15.28, -1.32, 14.76], [18.24, -1.92, 14.72], [1.36, -1.1, 14.71], [4.35, -1.73, 14.67], [7.34, -2.36, 14.65], [10.31, -2.94, 14.68], [13.27, -3.54, 14.74], [16.24, -4.13, 14.77], [16.25, 3.72, 14.75], [2.31, -3.92, 14.7], [5.31, -4.54, 14.66], [8.31, -5.14, 14.66], [11.3, -5.75, 14.7], [3.32, -6.74, 14.68], [6.29, -7.35, 14.64], [10.95, 0.42, 15.98], [13.94, -0.18, 16.0], [16.92, -0.79, 15.98], [5.99, -1.2, 15.91], [8.97, -1.8, 15.93], [11.95, -2.4, 15.98], [14.93, -2.99, 16.01], [17.91, -3.59, 15.99], [18.91, 1.42, 15.96], [4.0, -3.41, 15.92], [6.98, -4.01, 15.9], [9.96, -4.61, 15.93], [12.95, -5.2, 15.98], [12.94, 2.63, 16.01], [15.92, 2.03, 15.99], [19.9, -1.39, 15.95], [5.0, -6.22, 15.92], [7.98, -6.82, 15.9], [7.97, 1.02, 15.93], [17.92, 4.24, 15.96], [3.01, -0.59, 15.93], [9.61, 1.56, 17.22], [12.58, 0.98, 17.26], [15.58, 0.35, 17.24], [4.65, -0.06, 17.15], [7.61, -0.66, 17.15], [10.61, -1.25, 17.19], [13.61, -1.86, 17.24], [16.61, -2.46, 17.27], [17.61, 2.54, 17.21], [2.68, -2.3, 17.2], [5.66, -2.87, 17.19], [8.62, -3.46, 17.18], [11.6, -4.05, 17.21], [14.6, -4.67, 17.24], [14.62, 3.16, 17.25], [18.57, -0.28, 17.21], [3.68, -5.09, 17.16], [6.67, -5.68, 17.14], [9.64, -6.27, 17.17], [19.59, -3.08, 17.23], [1.69, 0.54, 17.19], [2.45, -1.86, 1.56], [5.43, -6.1, 1.53], [5.48, -1.91, 1.54], [8.45, -6.16, 1.52], [8.49, -1.95, 1.56], [11.45, -6.19, 1.61], [11.46, -1.94, 1.6], [11.44, 2.27, 1.74], [14.41, -1.91, 1.65], [14.42, 2.34, 1.74], [17.37, -1.87, 1.63], [17.37, 2.38, 1.64], [2.43, -6.06, 1.59], [2.47, 0.21, 3.63], [5.45, -4.02, 3.6], [5.46, 0.19, 3.63], [8.46, -4.03, 3.64], [8.45, 0.18, 3.68], [11.43, -4.03, 3.68], [11.43, 0.19, 3.74], [14.4, -4.02, 3.74], [14.42, 0.21, 3.76], [17.38, -4.0, 3.76], [17.39, 0.22, 3.71], [20.36, -3.99, 3.7], [2.45, -4.0, 3.64], [5.47, -6.13, 5.76], [5.46, -1.92, 5.77], [8.45, -6.12, 5.77], [8.43, -1.91, 5.8], [11.4, -6.1, 5.85], [11.4, -1.9, 5.86], [11.41, 2.32, 5.9], [14.4, -1.9, 5.9], [14.41, 2.31, 5.91], [17.39, -1.92, 5.88], [17.41, 2.3, 5.87], [2.48, -6.15, 5.82], [2.47, -1.93, 5.81], [5.46, -4.04, 7.76], [5.45, 0.24, 7.88], [8.41, 0.21, 7.93], [11.39, -3.97, 7.9], [11.38, 0.25, 7.96], [14.39, -3.98, 8.0], [14.38, 0.21, 7.98], [17.42, -4.04, 7.99], [17.42, 0.16, 7.96], [20.42, -4.08, 7.93], [2.51, -4.08, 7.89], [2.49, 0.16, 7.88], [5.38, -2.01, 10.13], [8.48, -5.98, 10.1], [8.23, -1.86, 10.1], [11.36, -5.99, 10.23], [11.2, -1.84, 10.17], [11.37, 2.4, 10.25], [14.36, -1.82, 10.27], [14.41, 2.29, 10.23], [17.49, -1.99, 10.27], [17.45, 2.17, 10.22], [2.68, -6.26, 10.17], [2.5, -2.03, 10.2], [5.68, -6.16, 10.04]], "top_of_the_easiest_route_A": [[4.03, -1.59, 21.94], [6.95, -5.81, 21.9], [7.13, -1.67, 21.92], [10.02, -5.96, 21.93], [10.15, -1.69, 21.92], [10.09, 2.45, 22.09], [13.08, -1.67, 21.99], [12.99, 2.6, 22.22], [15.88, -1.57, 22.02], [15.89, 2.76, 22.1], [18.79, -1.5, 21.97], [0.96, -1.46, 21.97], [3.88, -5.7, 21.92], [9.23, -0.11, 18.36], [12.22, -0.7, 18.42], [15.25, -1.31, 18.45], [4.32, -1.76, 18.39], [7.28, -2.34, 18.38], [10.26, -2.91, 18.4], [13.26, -3.51, 18.44], [16.29, -4.15, 18.46], [17.26, 0.86, 18.39], [2.36, -3.97, 18.36], [5.34, -4.56, 18.34], [8.31, -5.13, 18.35], [11.27, -5.74, 18.42], [11.25, 2.1, 18.47], [14.26, 1.48, 18.45], [18.28, -1.94, 18.45], [3.39, -6.77, 18.4], [6.34, -7.37, 18.36], [6.27, 0.48, 18.34], [16.31, 3.66, 18.43], [1.38, -1.17, 18.41], [7.88, 1.0, 19.54], [10.84, 0.4, 19.61], [13.87, -0.18, 19.61], [3.0, -0.6, 19.55], [5.92, -1.18, 19.51], [8.88, -1.78, 19.5], [11.91, -2.39, 19.59], [14.98, -3.02, 19.61], [15.96, 1.95, 19.55], [18.94, 1.32, 19.56], [4.02, -3.47, 19.6], [6.99, -4.0, 19.59], [9.95, -4.54, 19.56], [12.9, -5.14, 19.56], [12.93, 2.61, 19.59], [16.93, -0.79, 19.58], [20.0, -1.41, 19.52], [5.09, -6.22, 19.53], [7.98, -6.8, 19.52], [18.03, -3.61, 19.62], [17.98, 4.23, 19.57], [2.46, -3.58, 21.7], [2.43, 0.59, 21.65], [5.5, -3.69, 21.69], [5.54, 0.42, 21.64], [8.54, -3.8, 21.67], [8.69, 0.41, 21.73], [11.52, -3.85, 21.67], [11.71, 0.44, 21.82], [14.39, -3.86, 21.79], [14.58, 0.6, 21.77], [17.24, -3.67, 21.85], [17.43, 0.62, 21.72], [20.23, -3.58, 21.75], [3.97, 0.22, 1.49], [6.98, -4.03, 1.49], [6.98, 0.16, 1.51], [9.96, -4.07, 1.52], [10.02, 0.14, 1.57], [12.92, -4.05, 1.6], [12.98, 0.18, 1.66], [15.87, -4.0, 1.68], [15.91, 0.23, 1.62], [18.83, -3.95, 1.62], [18.86, 0.27, 1.55], [3.9, -8.16, 1.5], [3.94, -3.97, 1.51], [6.94, -6.12, 3.63], [6.97, -1.9, 3.67], [9.95, -6.12, 3.66], [9.95, -1.93, 3.72], [9.94, 2.31, 3.77], [12.93, -1.91, 3.76], [12.93, 2.32, 3.84], [15.9, -1.9, 3.78], [15.92, 2.33, 3.81], [18.88, -1.88, 3.74], [0.98, -1.9, 3.74], [3.94, -6.1, 3.67], [3.97, -1.87, 3.7], [6.96, -4.01, 5.72], [7.13, 0.33, 5.63], [9.93, -4.0, 5.73], [9.93, 0.22, 5.79], [12.94, -3.98, 5.82], [12.9, 0.21, 5.86], [15.91, -4.01, 5.87], [15.92, 0.2, 5.85], [18.9, -4.03, 5.84], [18.89, 0.2, 5.79], [0.98, 0.21, 5.75], [3.95, -3.96, 5.74], [3.76, 0.35, 5.58], [7.06, -2.04, 7.98], [9.95, -6.14, 7.88], [9.89, -1.88, 7.91], [9.9, 2.34, 8.0], [12.88, -1.87, 8.0], [12.9, 2.31, 8.02], [15.91, -1.93, 8.02], [15.93, 2.26, 8.0], [18.91, -2.02, 7.99], [1.0, -2.0, 7.97], [4.05, -6.22, 7.91], [3.78, -2.12, 8.06], [7.02, -6.21, 7.81], [6.82, 0.21, 9.84], [9.89, -3.88, 9.81], [9.76, 0.26, 9.98], [12.88, -3.89, 9.98], [12.8, 0.26, 9.98], [15.95, -4.04, 10.02], [15.88, 0.18, 9.97], [19.03, -4.16, 9.99], [18.94, 0.03, 9.97], [1.16, 0.08, 9.93], [4.04, -4.24, 9.85], [4.13, 0.12, 9.77], [6.96, -4.07, 9.72], [12.93, 2.61, 12.33], [15.9, 2.08, 12.32], [18.87, 1.51, 12.36], [8.0, 1.01, 12.3], [11.03, 0.4, 12.41], [14.0, -0.2, 12.4], [16.93, -0.79, 12.36], [19.84, -1.39, 12.35], [2.99, -0.58, 12.32], [6.06, -1.2, 12.31], [9.08, -1.78, 12.34], [12.04, -2.38, 12.38], [14.93, -3.02, 12.39], [17.82, -3.6, 12.38], [17.82, 4.25, 12.39], [3.96, -3.31, 12.37], [6.98, -3.97, 12.34], [9.99, -4.66, 12.36], [12.95, -5.29, 12.35], [4.88, -6.2, 12.29], [7.91, -6.8, 12.3], [12.64, 0.95, 13.53], [15.6, 0.38, 13.53], [18.54, -0.21, 13.51], [7.7, -0.67, 13.5], [10.69, -1.26, 13.56], [13.65, -1.86, 13.58], [16.57, -2.45, 13.55], [19.51, -3.05, 13.51], [2.66, -2.23, 13.53], [5.66, -2.85, 13.48], [8.66, -3.47, 13.46], [11.64, -4.08, 13.5], [14.59, -4.69, 13.56], [14.58, 3.17, 13.57], [17.56, 2.59, 13.56], [3.61, -5.03, 13.48], [6.61, -5.66, 13.45], [9.64, -6.3, 13.48], [9.65, 1.53, 13.51], [1.64, 0.56, 13.45], [4.67, -0.07, 13.45], [11.3, 2.08, 14.73], [14.26, 1.49, 14.72], [17.24, 0.91, 14.72], [6.31, 0.48, 14.67], [9.31, -0.12, 14.73], [12.31, -0.72, 14.76], [15.27, -1.33, 14.76], [18.24, -1.92, 14.72], [1.36, -1.1, 14.7], [4.34, -1.72, 14.68], [7.34, -2.35, 14.67], [10.31, -2.94, 14.7], [13.27, -3.54, 14.74], [16.24, -4.14, 14.77], [16.25, 3.71, 14.74], [2.31, -3.91, 14.7], [5.3, -4.54, 14.67], [8.3, -5.15, 14.68], [11.3, -5.76, 14.7], [3.32, -6.74, 14.68], [6.29, -7.35, 14.64], [10.95, 0.42, 15.98], [13.94, -0.18, 16.0], [16.92, -0.79, 15.98], [5.98, -1.2, 15.92], [8.97, -1.8, 15.94], [11.95, -2.4, 15.98], [14.93, -3.0, 16.01], [17.91, -3.6, 15.99], [18.91, 1.42, 15.96], [4.0, -3.41, 15.93], [6.98, -4.01, 15.91], [9.96, -4.61, 15.94], [12.94, -5.21, 15.98], [12.94, 2.63, 16.0], [15.92, 2.03, 15.99], [19.9, -1.4, 15.96], [5.0, -6.22, 15.92], [7.97, -6.82, 15.91], [7.97, 1.02, 15.94], [17.92, 4.23, 15.96], [3.0, -0.59, 15.93], [9.61, 1.56, 17.22], [12.58, 0.98, 17.26], [15.58, 0.35, 17.24], [4.65, -0.06, 17.15], [7.61, -0.66, 17.15], [10.61, -1.25, 17.19], [13.61, -1.86, 17.24], [16.61, -2.46, 17.27], [17.61, 2.54, 17.21], [2.68, -2.3, 17.2], [5.66, -2.87, 17.19], [8.62, -3.46, 17.19], [11.6, -4.05, 17.21], [14.6, -4.67, 17.24], [14.61, 3.16, 17.25], [18.57, -0.28, 17.21], [3.67, -5.09, 17.17], [6.66, -5.68, 17.14], [9.64, -6.28, 17.17], [19.59, -3.08, 17.23], [1.68, 0.54, 17.19], [2.45, -1.85, 1.57], [5.43, -6.09, 1.53], [5.48, -1.92, 1.57], [8.46, -6.17, 1.53], [8.5, -1.95, 1.56], [11.45, -6.18, 1.59], [11.47, -1.95, 1.6], [11.45, 2.28, 1.73], [14.42, -1.91, 1.64], [14.42, 2.35, 1.74], [17.37, -1.86, 1.63], [17.37, 2.38, 1.64], [2.43, -6.06, 1.58], [2.42, 0.22, 3.56], [5.46, -4.01, 3.62], [5.47, 0.2, 3.67], [8.43, -4.03, 3.64], [8.49, 0.18, 3.61], [11.44, -4.03, 3.67], [11.45, 0.19, 3.72], [14.41, -4.01, 3.74], [14.43, 0.21, 3.75], [17.39, -4.0, 3.76], [17.39, 0.22, 3.71], [20.36, -3.99, 3.69], [2.49, -3.98, 3.66], [5.43, -6.06, 5.76], [5.39, -0.89, 6.77], [8.45, -6.2, 5.76], [8.4, -1.88, 5.81], [11.46, -6.06, 5.83], [11.42, -1.89, 5.84], [11.42, 2.33, 5.89], [14.41, -1.89, 5.89], [14.42, 2.31, 5.9], [17.4, -1.92, 5.88], [17.42, 2.3, 5.86], [2.49, -6.14, 5.82], [2.51, -1.89, 5.84], [5.46, -4.02, 7.8], [8.46, -4.07, 7.8], [8.36, 0.19, 7.88], [11.42, -3.98, 7.89], [11.36, 0.23, 7.96], [14.4, -3.99, 7.98], [14.39, 0.2, 7.97], [17.42, -4.06, 7.98], [17.41, 0.14, 7.95], [20.45, -4.09, 7.93], [2.47, -4.17, 7.9], [2.56, 0.11, 7.84], [5.35, -2.06, 10.13], [8.58, -6.01, 10.15], [8.24, -1.89, 10.14], [11.39, -6.02, 10.22], [11.24, -1.82, 10.19], [11.38, 2.38, 10.24], [14.38, -1.83, 10.27], [14.42, 2.28, 10.22], [17.48, -2.01, 10.27], [17.45, 2.16, 10.22], [2.68, -6.31, 10.18], [2.47, -2.06, 10.24], [5.72, -6.24, 10.05]]}, "run_times": ["search for forms and paths on the learned potential PET-MAD (302 atoms): 12,039 s on 16 vCPUs (Intel Xeon).", "r²SCAN relaxations of forms, paths and saddles in the DFT code, 51 runs (302 atoms): 397 to 7,209 s each on 16 vCPUs (AMD EPYC, AMD EPYC 9755, Intel Xeon, Intel Xeon Platinum 8375C).", "search for forms and paths on the learned potential PET-MAD, 7 runs (127 to 302 atoms): 4 to 5,995 s each on 8 vCPUs (AMD EPYC).", "r²SCAN single point, with a search for lower electronic states, in the DFT code, 22 runs (302 atoms): 86 to 103 s each on one H100.", "PBEsol stresses of the perfect crystal, for its lattice, in the DFT code (2 atoms): 5 s on 16 vCPUs (AMD EPYC).", "PBEsol single point, with a search for lower electronic states, in the DFT code, 4 runs (302 atoms): 41 to 48 s each on one H100.", "RPBE stresses of the perfect crystal, for its lattice, in the DFT code (2 atoms): 5 s on 16 vCPUs (AMD EPYC).", "RPBE single point, with a search for lower electronic states, in the DFT code, 4 runs (302 atoms): 47 to 49 s each on one H100.", "r²SCAN single point, with a search for lower electronic states, in the DFT code, 10 runs (127 to 303 atoms): 36 to 91 s each on one H200.", "PBEsol single point, with a search for lower electronic states, in the DFT code, 4 runs (127 to 303 atoms): 19 to 64 s each on one H200.", "RPBE single point, with a search for lower electronic states, in the DFT code, 4 runs (127 to 303 atoms): 21 to 47 s each on one H200.", "r²SCAN relaxations of forms, paths and saddles in the DFT code, 6 runs (127 atoms): 288 to 810 s each on 8 vCPUs (AMD EPYC, Intel Xeon).", "r²SCAN single point, with a search for lower electronic states, in the DFT code (128 atoms): 307 s on 16 vCPUs (AMD EPYC)."]}